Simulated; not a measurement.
{"material": "I4/mmm Y₂BiO₂(103) on R-3m LaCuO₂(01-12)", "family": "metals on semiconductors and insulators", "design": {"substrate": "LaCuO2", "film": "Y2BiO2", "fit": 1}, "method": "One abrupt interface between two stoichiometric slabs in vacuum, at 0 K, with the film strained to the substrate. Indices are on the axes of each space group's standard setting. Each crystal was relaxed beforehand in r²SCAN+rVV10 in VASP. The learned potential PET-MAD ranked its faces and endings, and with D3 chose the arrangement, and but for magnetic metals and some other magnets set the film's thinning and inner displacements and each slab's far face, which DFT holds as they are. r²SCAN+rVV10 in our DFT code (PAW, 480 eV, dipole correction) relaxed up to 6 Å on each side of the interface, and the same atoms of each slab alone, for up to three pairs of endings. The values are those of the pair with the highest work of separation less the cost of its two cuts, which is the potential's less what the bare slabs gain in DFT. Band edges are those of the unstrained bulk crystals in HSE06, plus any spin–orbit shift from r²SCAN in VASP, lined up by the atoms' potentials in each slab's middle, and followed to the interface along any field there.", "check_against_measurements": {"summary": "The barriers were compared with published measurements on 249 pairs, whatever face was measured and with a pair's two barriers related by its measured gap, and were 0.45 eV off for electrons and 0.53 for holes (root mean square), with the largest misses on wide gaps. Their differences between two substrates under one metal beat predicting none, though for electrons only narrowly without the gaps of over 5 eV, but those between two metals on one substrate didn't: they were 0.44 eV off against 0.38, though 70% of those measured at 0.2 eV or more had the right sign. The works were compared with those of 62 pairs, mostly from liquid drops on ceramics or glass and then raised by 28% (the median by which the solid metals' calculated surface energies exceed their liquids' measured surface tensions), and were 0.76 J/m² too high on average, most of all on nitrides, SiC and diamond, and their differences were worse than predicting none (1.04 against 0.54 J/m²). The dipole is unchecked. Where two metals' barriers were calculated to differ by 0.65 eV or more, the measured difference was typically a third of that, so a ranking of metals is the calculation's, and may not hold in real contacts. The 25 electron barriers that were calculated at 0.6 eV or less, with 1.5 eV or more for holes, were 0.5 eV too low on average. About a fifth of the library was added after this comparison: most of its magnets, ordered alloys and semimetals, every crystal of over 24 atoms, and those with Pr, Nd or a noble gas. Eleven electron barriers with those metals, seven of them Cr's, were then 0.77 eV off, or 0.43 without Cr on BN, which was 2.2 eV too low. Three more were stopped unfinished.", "properties": {"electron barrier": {"bar": "missed, with an error in a change of substrate of 0.63 eV, against a bar of 0.40 and 1.31 for predicting no change", "least_change_taken_as_resolved": "0.65 eV"}, "hole barrier": {"bar": "missed, with an error in a change of substrate of 0.80 eV, against a bar of 0.40 and 1.71 for predicting no change", "least_change_taken_as_resolved": "0.8 eV"}}, "failed": {"a barrier's change between two metals on one substrate": "an error of 0.44 eV, against a bar of 0.40 and 0.38 for predicting no change", "work of separation": "an error in a change of 1.04 J/m², against a bar of 0.45 and 0.54 for predicting no change"}}, "known_limit": "Against measurements of liquid metals on crystals with a gap, this method's works of separation did worse than predicting no change. They are those of ideal, clean faces, and can be many times the measured ones, above all on diamond, SiC and nitrides. Our DFT code often warns that a k-mesh, which is shifted off Γ, lacks the crystal's symmetry. For 107 bulk crystals with that warning, the HSE06 gaps were within 0.1 eV of VASP's. Its effect on the slabs is untested.", "warnings": ["Nothing tests how far the two crystals would react in time, or whether this interface could be grown. Other faces, endings or oxygen contents can give very different values."], "caution": "Some of these results are doubtful; see the notes after them.", "substrate": {"formula": "LaCuO2", "space_group": "R-3m", "lattice_lengths_A": [3.832, 3.832, 16.906], "face": "(01-12)", "cells_in_the_ending": 1, "outer_planes_before_relaxing": "O, LaCu at 0.7 Å, O at 1.3 Å", "on_the_relaxed_bare_face": "each element's outermost atom lies at a depth of 0.0 Å for O, 0.5 Å for La and 0.6 Å for Cu", "hse06_gap_eV": 3.82, "r2scan_rvv10_gap_without_spin_orbit_coupling_eV": 2.72, "spin_orbit_coupling_included": true, "bare_ionisation_energy_eV": 5.32, "bare_electron_affinity_eV": 1.5}, "film": {"formula": "Y2BiO2", "space_group": "I4/mmm", "lattice_lengths_A": [3.855, 3.855, 13.401], "face": "(103)", "cells_in_the_ending": 1, "outer_planes_before_relaxing": "O, Y₂Bi at 0.7 Å, O at 1.5 Å, O at 2.9 Å", "on_the_relaxed_bare_face": "each element's outermost atom lies at a depth of 0.0 Å for O, 0.5 Å for Bi and 0.7 Å for Y", "note": "The lattice lengths are the unstrained crystal's, and the bare levels the strained film's.", "bare_work_function_eV": 3.95}, "fit": "2 cells of Y₂BiO₂(103) on 3 of LaCuO₂(01-12), with [010] along [2-1-10], in 69.6 Å² and 112 atoms; the film is strained by +2.6% and −0.6% in the plane and −0.6% along its normal", "values": {"electron_barrier_eV": 2.01, "hole_barrier_eV": 1.81, "work_of_separation_J_per_m2": 1.11, "shortest_distance_across_A": 2.19, "interface_dipole_eV": 0.43}, "standard_errors": {}, "definitions": {"electron_barrier_eV": "The substrate's conduction edge less the Fermi level.", "hole_barrier_eV": "The Fermi level less the substrate's valence edge.", "work_of_separation_J_per_m2": "The energy to part the interface into two relaxed slabs, with the film still strained.", "shortest_distance_across_A": "The shortest distance between an atom of the substrate and one of the film.", "interface_dipole_eV": "How far joining raises the film's levels against the substrate's, from where a common vacuum level puts them."}, "search": ["the learned potential PET-MAD, with D3's dispersion, relaxed 32 placings, and has a work of separation of 1.19 J/m² for this one", "LaCuO₂ ends, before relaxing and in one cell of its face, in O, LaCu at 0.7 Å, O at 1.3 Å", "Y₂BiO₂ ends, before relaxing and in one cell of its face, in O, Y₂Bi at 0.7 Å, O at 1.5 Å, O at 2.9 Å"], "other_endings": [], "bonding": "shortest distance across 2.19 Å (Y–O, the film's atom first); contacts within 1.17 times their covalent radii and 0.7 Å of both atoms' shortest: Y–O 2.9 per nm² at 2.19–2.23 Å, O–La 1.4 per nm² at 2.42 Å, Bi–Cu 2.9 per nm² at 2.75–2.76 Å, Bi–La 2.9 per nm² at 3.93–3.94 Å, Y–La 1.4 per nm² at 4.07 Å", "structure": {"cell_A": [[3.832, 0.0, 0.0], [0.0, 18.162, 0.0], [0.0, 0.0, 43.2]], "symbols": "O La Cu O O La Cu O O La Cu O O La Cu O O La Cu O O La Cu O O La Cu O O La Cu O O La Cu O O La Cu O O La Cu O O La Cu O O La Cu O O La Cu O O La Cu O O La Cu O O La Cu O O La Cu O O Y Bi Y O O Y Bi Y O O Y Bi Y O O Y Bi Y O O Y Bi Y O O Y Bi Y O O Y Bi Y O O Y Bi Y O", "substrate_atoms": 72, "positions_from_the_learned_potential_A": [[0.0, 4.65, 7.5], [1.92, 5.85, 7.98], [0.01, 2.96, 8.07], [0.01, 1.24, 8.58], [1.92, 5.86, 10.33], [0.0, 1.18, 10.98], [1.92, 4.19, 11.0], [1.92, 2.51, 11.65], [0.0, 1.06, 13.41], [1.92, 2.42, 14.07], [0.0, 5.44, 14.07], [3.83, 3.77, 14.72], [1.92, 2.28, 16.5], [0.0, 3.63, 17.16], [1.92, 0.6, 17.16], [1.92, 4.98, 17.81], [0.0, 3.48, 19.57], [1.91, 4.78, 20.27], [0.0, 1.75, 20.03], [3.83, 0.09, 20.74], [1.92, 5.27, 22.8], [3.82, 0.45, 23.07], [1.92, 3.49, 23.1], [1.91, 1.73, 22.82], [0.0, 10.7, 7.5], [1.92, 11.9, 7.98], [0.01, 9.02, 8.07], [0.01, 7.3, 8.58], [1.92, 11.91, 10.33], [0.0, 7.24, 10.98], [1.92, 10.24, 11.0], [1.92, 8.56, 11.65], [0.0, 7.12, 13.41], [1.92, 8.47, 14.07], [0.0, 11.5, 14.07], [3.83, 9.82, 14.72], [1.92, 8.33, 16.5], [0.0, 9.68, 17.16], [1.92, 6.66, 17.16], [1.92, 11.03, 17.81], [0.0, 9.56, 19.56], [1.92, 10.86, 20.25], [0.0, 7.83, 19.98], [0.0, 6.18, 20.66], [1.92, 10.92, 22.63], [0.0, 6.81, 23.03], [1.92, 9.87, 24.31], [1.92, 7.9, 23.94], [0.0, 16.76, 7.5], [1.92, 17.96, 7.98], [0.01, 15.07, 8.07], [0.01, 13.35, 8.58], [1.92, 17.96, 10.33], [0.0, 13.29, 10.98], [1.92, 16.29, 11.0], [1.92, 14.62, 11.65], [0.0, 13.17, 13.41], [1.92, 14.52, 14.07], [0.0, 17.55, 14.07], [3.83, 15.88, 14.72], [1.92, 14.38, 16.5], [0.0, 15.74, 17.16], [1.92, 12.71, 17.16], [1.92, 17.09, 17.81], [3.83, 15.56, 19.55], [1.91, 16.87, 20.28], [0.0, 13.9, 20.19], [0.0, 12.23, 20.83], [1.92, 17.01, 22.69], [0.0, 12.26, 23.18], [1.92, 15.31, 23.36], [1.92, 13.57, 24.02], [0.01, 6.71, 35.7], [1.93, 5.89, 34.99], [0.0, 2.82, 34.94], [0.01, 8.78, 34.87], [1.93, 7.95, 34.2], [0.01, 9.18, 32.73], [1.92, 8.35, 31.97], [0.01, 5.29, 32.08], [1.92, 2.24, 32.04], [0.01, 1.38, 31.3], [1.92, 2.74, 29.89], [0.01, 1.91, 29.13], [0.01, 7.79, 29.18], [1.92, 4.86, 29.14], [0.01, 4.02, 28.44], [1.92, 5.24, 26.94], [0.0, 4.39, 26.27], [0.01, 10.46, 26.19], [1.92, 7.37, 26.07], [0.0, 6.43, 25.43], [1.93, 15.79, 35.7], [0.01, 14.97, 34.99], [1.92, 11.9, 34.94], [1.92, 17.86, 34.87], [0.01, 17.03, 34.2], [1.92, 0.09, 32.73], [0.01, 17.43, 31.97], [1.92, 14.37, 32.08], [0.01, 11.32, 32.04], [1.92, 10.47, 31.3], [0.01, 11.73, 29.87], [1.92, 10.91, 29.1], [1.93, 16.76, 29.4], [0.01, 13.84, 29.19], [1.92, 13.03, 28.43], [0.01, 14.44, 27.04], [1.92, 13.76, 26.24], [1.93, 1.37, 26.33], [0.01, 16.6, 26.6], [1.93, 15.95, 25.82]], "relaxed_positions_A": [[0.0, 4.65, 7.5], [1.92, 5.85, 7.98], [0.01, 2.96, 8.07], [0.01, 1.24, 8.58], [1.92, 5.86, 10.33], [0.0, 1.18, 10.98], [1.92, 4.19, 11.0], [1.92, 2.51, 11.65], [0.0, 1.06, 13.41], [1.92, 2.42, 14.07], [0.0, 5.44, 14.07], [3.83, 3.77, 14.72], [1.92, 2.28, 16.5], [0.0, 3.63, 17.16], [1.92, 0.6, 17.16], [1.92, 4.98, 17.81], [0.0, 3.47, 19.58], [1.92, 4.78, 20.26], [-0.0, 1.76, 20.09], [3.83, 0.09, 20.77], [1.92, 5.24, 22.83], [3.83, 0.39, 23.11], [1.91, 3.47, 23.11], [1.91, 1.7, 22.97], [0.0, 10.7, 7.5], [1.92, 11.9, 7.98], [0.01, 9.02, 8.07], [0.01, 7.3, 8.58], [1.92, 11.91, 10.33], [0.0, 7.24, 10.98], [1.92, 10.24, 11.0], [1.92, 8.56, 11.65], [0.0, 7.12, 13.41], [1.92, 8.47, 14.07], [0.0, 11.5, 14.07], [3.83, 9.82, 14.72], [1.92, 8.33, 16.5], [0.0, 9.68, 17.16], [1.92, 6.66, 17.16], [1.92, 11.03, 17.81], [0.0, 9.54, 19.57], [1.92, 10.86, 20.26], [0.0, 7.83, 20.02], [0.0, 6.18, 20.69], [1.92, 10.9, 22.66], [0.0, 6.75, 23.08], [1.92, 9.86, 24.34], [1.92, 7.89, 23.99], [0.0, 16.76, 7.5], [1.92, 17.96, 7.98], [0.01, 15.07, 8.07], [0.01, 13.35, 8.58], [1.92, 17.96, 10.33], [0.0, 13.29, 10.98], [1.92, 16.29, 11.0], [1.92, 14.62, 11.65], [0.0, 13.17, 13.41], [1.92, 14.52, 14.07], [0.0, 17.55, 14.07], [3.83, 15.88, 14.72], [1.92, 14.38, 16.5], [0.0, 15.74, 17.16], [1.92, 12.71, 17.16], [1.92, 17.09, 17.81], [3.83, 15.55, 19.56], [1.91, 16.87, 20.28], [-0.0, 13.88, 20.17], [0.0, 12.22, 20.83], [1.91, 16.96, 22.72], [0.0, 12.27, 23.18], [1.92, 15.28, 23.42], [1.92, 13.55, 24.08], [0.01, 6.72, 35.79], [1.92, 5.9, 35.07], [-0.0, 2.83, 35.03], [0.01, 8.79, 34.95], [1.92, 7.96, 34.29], [0.01, 9.18, 32.81], [1.92, 8.36, 32.06], [0.01, 5.3, 32.17], [1.92, 2.25, 32.13], [0.01, 1.39, 31.39], [1.92, 2.7, 29.97], [0.01, 1.85, 29.23], [0.01, 7.66, 29.35], [1.92, 4.8, 29.2], [0.01, 3.94, 28.48], [1.92, 5.18, 26.98], [0.01, 4.32, 26.33], [0.0, 10.4, 26.25], [1.92, 7.3, 26.1], [0.0, 6.37, 25.47], [1.93, 15.8, 35.79], [0.01, 14.98, 35.07], [1.92, 11.91, 35.03], [1.92, 17.87, 34.95], [0.01, 17.04, 34.29], [1.92, 0.1, 32.81], [0.01, 17.44, 32.06], [1.92, 14.38, 32.17], [0.01, 11.33, 32.13], [1.92, 10.47, 31.39], [0.01, 11.71, 29.94], [1.92, 10.89, 29.2], [1.92, 16.68, 29.53], [0.01, 13.81, 29.24], [1.92, 12.99, 28.47], [0.01, 14.44, 27.11], [1.92, 13.76, 26.3], [1.92, 1.31, 26.42], [0.01, 16.6, 26.68], [1.92, 15.95, 25.87]], "largest_force_eV_per_A": 0.049}, "notes_on_the_results": {"warnings": ["The joined cell has rearranged, moving an atom of Cu in LaCuO₂ by 1.3 Å, and another search could end elsewhere."]}, "run_times": ["structure search with the learned potential PET-MAD and D3 (112 atoms): 183 s on 16 vCPUs (AMD EPYC).", "r²SCAN+rVV10 potentials and edges of a bulk crystal in our DFT code (4 atoms): 9 s on 16 vCPUs (Intel Xeon).", "HSE06 band edges of a bulk crystal in our DFT code (4 atoms): 7 s on 16 vCPUs (AMD EPYC).", "r²SCAN+rVV10 relaxation of a slab in our DFT code, 3 runs (40 to 112 atoms): 82 to 384 s each on 16 vCPUs (AMD EPYC).", "r²SCAN+rVV10 single point of a slab in our DFT code, 3 runs (40 to 112 atoms): 22 to 227 s each on 16 vCPUs (AMD EPYC, Intel Xeon)."]}